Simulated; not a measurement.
{"reaction": "Rh(CH2CHCH2)(CO)2 + BH3 → RhH(CO)2 + BH2CH2CHCH2", "what": "Exchange of ligands in the gas: CH2CHCH2 on Rh changes places with H on the B of BH3.", "abbreviations": {"CH2CHCH2": "allyl"}, "about": "One reaction of two uncharged molecules in the gas. The first is a precursor for atomic layer or chemical vapour deposition, a fragment of one or the product of its earlier exchanges, and the other a co-reactant, etchant, by-product or radical that it may meet. Such reactions run where doses overlap, and are only analogues of those on a surface. The reaction was listed by rule, so the same pair may react faster in another way, and its molecules may never have been made. Each is taken as a monomer, though some, such as BH3 and many of Al's, dimerise. Formulas show which atoms are joined, and no multiple bonds.", "method": {"program": "PySCF 2.15.1, in Gaussian basis sets with density fitting. Elements beyond Kr have scalar-relativistic core potentials, and lighter ones no relativity.", "search": "The learned potential OrbMol-v2 searched each molecule's shapes, conformers and spins. It sought the path from random guesses with the bonds half made, and by drawing the free molecules together, and followed each saddle down on both sides. Isomers of one complex are taken to interconvert freely.", "structures": "The lowest few forms of each molecule and the lowest path's saddles were relaxed in ωB97X-D3(BJ), in def2-TZVP with def2-SVP on C and H. So were that path's intermediates, and the reactants' complex and the deepest one where the potential binds them by over 34 kJ/mol, in one whole spin. That functional also gave the harmonic vibrations (by finite differences), the dipoles, the Mayer bond orders and the Hirshfeld charges, whose free atoms are spherical, spin-restricted Hartree–Fock ones.", "energies": "Single points on those structures in def2-TZVPD, with no counterpoise correction. ωB97M-V is the main method, and each molecule has the spin that is lowest in it. Open shells are unrestricted, and so is a singlet saddle, pair's complex or molecule with a partly filled d shell, where ωB97X-D3(BJ) finds that lower. Those states were tested for stability only in that functional, from which the others start. The d⁰ molecules of Cr, Ru and Os were tested too, unless a doubt says otherwise, but are taken as open shells only where all four functionals prefer that by 8 kJ/mol or more, since exact exchange favours it. Other singlet molecules are restricted and untested. r²SCAN has no exact exchange, and usually puts barriers too low. Spin–orbit coupling is left out, but for the levels of free O, OH and halogen atoms, which are from separate first-order PBE0 runs in our DFT code.", "CCSD(T)": "On restricted Hartree–Fock orbitals with a frozen core, in def2-TZVPP, plus MP2's change on going to def2-QZVPP. It isn't extrapolated to a complete basis. Transition metals' outer s and p shells, and the d shells of Ga to Br and In to I, are correlated in these valence bases with no counterpoise correction, which overbinds their saddles and complexes (by up to 26 kJ/mol, or 39%, in a few tests in MP2).", "thermal_terms": "Ideal gases at 1 bar, of rigid rotors with unscaled harmonic vibrations, each in one conformer. The entropy of modes under about 100 cm⁻¹ is damped by Grimme's formula. All the methods share these terms.", "rates": "Transition-state theory from the free reactants over each saddle, with Eckart's tunnelling. That is in series with their meeting, as hard spheres 5 Å across, and with the products' parting, by detailed balance with such a meeting (or for a single product, with its falling apart at kT/h). They're forward rates, in the limit of high pressure, with any complex in a steady state. An error of 10 kJ/mol changes one eightfold at 300 °C. The shared entropies' error can be tenfold too, and isn't in the spread."}, "known_errors": ["Against measurements on small molecules, ωB97M-V missed three of our five marks. Its reaction enthalpies are off by 7 kJ/mol on average (8%) in 27 cases with no transition metal, which passed, and by 20 (24%) in 14 with one, which missed. Its 16 rates of abstraction are off threefold on average, which passed. Its 12 other rates are off twentyfold, and their changes between like cases by 106%, which missed. The worst are its only two of transition metals: Ti(NMe2)4 with NH3 is ten million times too slow, for no known reason, and Fe(CO)4 with H2, which changes spin, 20,000 times too fast. Its 20 activation energies are off by 7 kJ/mol (42%), which missed. In that order CCSD(T), which lacks that Ti case, is off by 6%, 16%, elevenfold, eightfold and 21%. Four more cases have no calculated rate. Nearly all the rates are of silanes and germanes, and none is of Mo, W, Ru, Rh or Ir, nor of an exchange between centres, a silylation, an addition to an oxo or a transfer of O.", "In 47 random cases with a rate, most of them small, a separate search from other random starts gave one over ten times higher in 1 (2%), by 300,000 times, and over ten times lower in 2.", "DFT refines only the potential's lowest saddle for a stage, unless that fails. "], "molecules": {"Rh(CH2CHCH2)(CO)2": {"spin": "singlet", "reacting_bonds": ["Rh–C 2.17 Å, order 0.55; summed over that group's 3 donor atoms, 1.51"], "charges_e": ["Rh +0.16"], "dipole_D": 2.03, "symmetry_number": 1}, "BH3": {"spin": "singlet", "reacting_bonds": ["B–H 1.20 Å, order 0.98"], "charges_e": ["B +0.18"], "dipole_D": 0.0, "symmetry_number": 6}, "RhH(CO)2": {"spin": "singlet", "reacting_bonds": ["Rh–H 1.52 Å, order 0.92"], "charges_e": ["Rh +0.08"], "dipole_D": 1.56, "symmetry_number": 1}, "BH2CH2CHCH2": {"spin": "singlet", "reacting_bonds": ["B–C 1.57 Å, order 1.07"], "charges_e": ["B +0.10"], "dipole_D": 1.34, "symmetry_number": 1}}, "reaction_enthalpy_at_298_K_kJ_mol": {"ωB97M-V": 90.9, "PW6B95-D3(BJ)": 89.3, "PBE0-D3(BJ)": 89.7, "r²SCAN-D4": 101.4, "CCSD(T)": 108.6, "range": "19.3 kJ/mol, 20% of their mean size", "signs": "agree"}, "of_which_zero_point_kJ_mol": 2.4, "reaction_entropy_at_298_K_J_mol_K": 50.3, "ωB97M-V_reaction_free_energy_at_1_bar_kJ_mol": {"100 °C": 71.9, "200 °C": 66.6, "300 °C": 61.3, "400 °C": 55.9}, "paths": [{"whole_spin": "singlet", "tries": 64, "path": "The lowest found. A lower one may exist.", "stages": [{"saddle_between": "the reactants' complex and an intermediate with both the old and the new bonds, by descents on the potential, whose saddle is like this one", "imaginary_mode_cm-1": "131i", "enthalpy_over_the_free_reactants_at_298_K_kJ_mol": {"ωB97M-V": -13.9, "PW6B95-D3(BJ)": -14.4, "PBE0-D3(BJ)": -21.0, "r²SCAN-D4": -25.7, "CCSD(T)": -17.1, "range": "11.8 kJ/mol, 64% of their mean size", "signs": "agree"}, "of_which_zero_point_kJ_mol": 7.4, "entropy_at_298_K_J_mol_K": -140.4, "parting": ["Rh–C 2.14 Å, order 0.49; summed over that group's 3 donor atoms, 1.78", "B–H 1.23 Å, order 0.83"], "forming": ["Rh–H 2.05 Å, order 0.14", "B–C 2.96 Å, order 0.04"], "other_bonds_between_the_two": ["Rh–B 2.45 Å, order 0.28"], "charge_on_the_first_reactants_atoms_e": 0.16, "structure_Å": "Rh 0.00 0.00 0.00; C 1.78 0.71 0.96; H 2.40 1.21 0.20; H 1.69 1.26 1.90; C 1.75 -0.71 1.00; H 1.56 -1.25 1.93; C 1.68 -1.39 -0.24; H 1.52 -2.47 -0.26; H 2.19 -0.97 -1.11; C -1.38 -1.26 -0.56; O -2.17 -2.02 -0.86; C -1.16 1.24 0.84; O -1.83 1.98 1.40; B 0.58 1.85 -1.50; H 0.23 0.74 -1.89; H 1.74 2.13 -1.58; H -0.22 2.73 -1.36"}, {"saddle_between": "an intermediate with both the old and the new bonds and the products' complex, by descents on the potential, whose saddle is like this one", "imaginary_mode_cm-1": "173i", "enthalpy_over_the_free_reactants_at_298_K_kJ_mol": {"ωB97M-V": -26.2, "PW6B95-D3(BJ)": -23.8, "PBE0-D3(BJ)": -31.9, "r²SCAN-D4": -30.5, "CCSD(T)": -16.6, "range": "15.3 kJ/mol, 59% of their mean size", "signs": "agree"}, "of_which_zero_point_kJ_mol": 8.7, "entropy_at_298_K_J_mol_K": -148.3, "parting": ["Rh–C 2.31 Å, order 0.41; summed over that group's 3 donor atoms, 0.80", "B–H 2.28 Å, order 0.04"], "forming": ["Rh–H 1.59 Å, order 0.83", "B–C 1.60 Å, order 1.01"], "other_bonds_between_the_two": ["Rh–B 2.52 Å, order 0.29"], "charge_on_the_first_reactants_atoms_e": 0.21, "structure_Å": "Rh 0.00 0.00 0.00; C 1.89 -1.78 1.41; H 2.69 -1.13 1.81; H 2.15 -2.83 1.62; C 1.75 -1.57 -0.07; H 1.32 -2.40 -0.64; C 2.14 -0.44 -0.74; H 2.08 -0.40 -1.83; H 2.73 0.33 -0.24; C -0.98 -0.90 -1.46; O -1.58 -1.46 -2.25; C -1.48 0.77 0.85; O -2.35 1.24 1.42; B 0.46 -1.42 2.03; H 0.75 0.69 1.23; H -0.49 -2.09 1.69; H 0.38 -0.82 3.06"}], "lowest_complexes_found": [{"what": "an intermediate with both the old and the new bonds", "enthalpy_over_the_free_reactants_at_298_K_kJ_mol": {"ωB97M-V": -78.7, "PW6B95-D3(BJ)": -81.4, "PBE0-D3(BJ)": -94.1, "r²SCAN-D4": -88.8, "range": "15.4 kJ/mol, 18% of their mean size", "signs": "agree"}, "entropy_at_298_K_J_mol_K": -153.4, "parting": ["Rh–C 2.32 Å, order 0.46; summed over that group's 3 donor atoms, 0.78", "B–H 1.34 Å, order 0.55"], "forming": ["Rh–H 1.79 Å, order 0.38", "B–C 1.62 Å, order 1.02"], "other_bonds_between_the_two": ["Rh–B 2.30 Å, order 0.29", "Rh–H 2.06 Å, order 0.15"], "charge_on_the_first_reactants_atoms_e": 0.28}, {"what": "the reactants' complex", "enthalpy_over_the_free_reactants_at_298_K_kJ_mol": {"ωB97M-V": -46.1, "PW6B95-D3(BJ)": -48.5, "PBE0-D3(BJ)": -52.2, "r²SCAN-D4": -56.9, "range": "10.8 kJ/mol, 21% of their mean size", "signs": "agree"}, "entropy_at_298_K_J_mol_K": -143.4, "parting": ["Rh–C 2.16 Å, order 0.60; summed over that group's 3 donor atoms, 1.64", "B–H 1.21 Å, order 0.95"], "forming": ["Rh–H 2.81 Å, order 0.02", "B–C 3.52 Å, order 0.00"], "other_bonds_between_the_two": ["Rh–B 2.41 Å, order 0.38"], "charge_on_the_first_reactants_atoms_e": 0.32}]}], "rates": {"°C": [100, 200, 300, 400], "log10_rate_constant_cm3_per_molecule_and_s": {"ωB97M-V": [-19.5, -16.8, -15.0, -13.7], "PW6B95-D3(BJ)": [-19.3, -16.6, -14.8, -13.6], "PBE0-D3(BJ)": [-19.4, -16.6, -14.8, -13.6], "r²SCAN-D4": [-21.0, -17.9, -15.9, -14.5], "CCSD(T)": [-22.0, -18.7, -16.6, -15.0], "range": [2.7, 2.1, 1.8, 1.4]}, "ωB97M-V_log10_chance_per_collision": [-10.3, -7.6, -5.8, -4.6], "ωB97M-V_limited_at_300_°C_by": "the products' parting, so this is only a ceiling, and the need to line up can make the real rate far lower", "ωB97M-V_tunnelling_factor_at_the_highest_saddle": [1.0, 1.0, 1.0, 1.0]}, "doubts": ["Some of these results are doubtful; see the notes after them."], "notes_on_the_results": {"doubts": ["Its highest saddle lies below the free reactants in electronic energy, where transition-state theory overstates the rate. No barrier was sought on the way into the complex before it."]}, "run_times": ["search over shapes, conformers and spins, with the learned potential OrbMol-v2, 4 runs (4 to 13 atoms): 12 to 55 s each on 4 vCPUs (AMD EPYC, Intel Xeon).", "ωB97X-D3(BJ) relaxations and vibrations, and single points in four functionals, in PySCF (13 atoms): 844 s on 8 vCPUs (Intel Xeon).", "ωB97X-D3(BJ) relaxations and vibrations, and single points in four functionals, in PySCF, 2 runs (4 to 11 atoms): 14 to 222 s each on 4 vCPUs (AMD EPYC, Intel Xeon).", "ωB97X-D3(BJ) relaxations and vibrations, and single points in four functionals, in PySCF (6 atoms): 927 s on 16 vCPUs (AMD EPYC).", "search for a reaction's path, with the learned potential OrbMol-v2 (17 atoms): 578 s on 16 vCPUs (AMD EPYC).", "ωB97X-D3(BJ) saddle search and vibrations, and single points in four functionals, in PySCF, 2 runs (17 atoms): 1,127 to 1,157 s each on 8 vCPUs (AMD EPYC).", "ωB97X-D3(BJ) relaxation of a complex, its vibrations, and single points in four functionals, in PySCF, 2 runs (17 atoms): 1,313 to 1,369 s each on 8 vCPUs (AMD EPYC).", "CCSD(T) in a triple-zeta basis, and MP2 in that and a quadruple-zeta one, in PySCF, 2 runs (17 atoms): 5,724 to 5,861 s each on 32 vCPUs (AMD EPYC).", "CCSD(T) in a triple-zeta basis, and MP2 in that and a quadruple-zeta one, in PySCF (13 atoms): 2,794 s on 16 vCPUs (AMD EPYC).", "CCSD(T) in a triple-zeta basis, and MP2 in that and a quadruple-zeta one, in PySCF (4 atoms): 5 s on 4 vCPUs (AMD EPYC).", "CCSD(T) in a triple-zeta basis, and MP2 in that and a quadruple-zeta one, in PySCF, 2 runs (6 to 11 atoms): 140 to 528 s each on 8 vCPUs (AMD EPYC, Intel Xeon)."]}